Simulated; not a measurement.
{"material": "Pnma NiGe(101) on P4₂/mnm GeO₂(110)", "family": "metals on semiconductors and insulators", "design": {"substrate": "GeO2", "film": "NiGe", "fit": 1}, "method": "One abrupt interface between two stoichiometric slabs in vacuum, at 0 K, with the film strained to the substrate. Each crystal was relaxed beforehand in r²SCAN+rVV10 in VASP. The learned potential PET-MAD ranked its faces and endings, and with D3 chose the arrangement, and but for a ferromagnet set the film's thinning and inner displacements and each slab's far face, which DFT holds as they are. r²SCAN+rVV10 in our DFT code (PAW, 480 eV, dipole correction) relaxed up to 6 Å on each side of the interface, and the same atoms of each slab alone, for up to three pairs of endings. The values are those of the pair with the highest work of separation less what its two cuts cost in the potential. Band edges are those of the unstrained bulk crystals in HSE06, plus any spin–orbit shift from r²SCAN in VASP, lined up by the atoms' potentials in each slab's middle, and followed to the interface along any field there.", "check_against_measurements": {"summary": "The barriers were compared with published measurements on 249 pairs, whatever face was measured and with a pair's two barriers related by its measured gap, and were 0.45 eV off for electrons and 0.53 for holes (root mean square), with the largest misses on wide gaps. Their differences between two substrates under one metal beat predicting none, though for electrons only narrowly without the gaps of over 5 eV, but those between two metals on one substrate didn't: they were 0.44 eV off against 0.38, though 70% of those measured at 0.2 eV or more had the right sign. The works were compared with those of 62 pairs, mostly from liquid drops on ceramics or glass and then raised by 28% (the median by which the solid metals' calculated surface energies exceed their liquids' measured surface tensions), and were 0.76 J/m² too high on average, most of all on nitrides, SiC and diamond, and their differences were worse than predicting none (1.04 against 0.54 J/m²). The dipole is unchecked. Where two metals' barriers were calculated to differ by 0.65 eV or more, the measured difference was typically a third of that, so a ranking of metals is the calculation's, and may not hold in real contacts. The 25 electron barriers that were calculated at 0.6 eV or less, with 1.5 eV or more for holes, were 0.5 eV too low on average. About a fifth of the library was added after this comparison: most of its magnets, ordered alloys and semimetals, every crystal of over 24 atoms, and those with Pr, Nd or a noble gas. Eleven electron barriers with those metals, seven of them Cr's, were then 0.77 eV off, or 0.43 without Cr on BN, which was 2.2 eV too low. Three more were stopped unfinished.", "properties": {"electron barrier": {"bar": "missed, with an error in a change of substrate of 0.63 eV, against a bar of 0.40 and 1.31 for predicting no change", "least_change_taken_as_resolved": "0.65 eV"}, "hole barrier": {"bar": "missed, with an error in a change of substrate of 0.80 eV, against a bar of 0.40 and 1.71 for predicting no change", "least_change_taken_as_resolved": "0.8 eV"}}, "failed": {"a barrier's change between two metals on one substrate": "an error of 0.44 eV, against a bar of 0.40 and 0.38 for predicting no change", "work of separation": "an error in a change of 1.04 J/m², against a bar of 0.45 and 0.54 for predicting no change"}}, "known_limit": "Against measurements of liquid metals on crystals with a gap, this method's works of separation did worse than predicting no change. They are those of ideal, clean faces, and can be many times the measured ones, above all on diamond, SiC and nitrides. Where a line on other endings gives only their values, their warnings weren't printed. Such an ending may have a field, charge in its bands, next to no gap or rearranged atoms, as about half of those in a test of junctions did.", "warnings": ["Nothing tests whether the two crystals would react, or whether this interface could be grown. Other faces, endings or oxygen contents can give very different values."], "substrate": {"formula": "GeO2", "space_group": "P4_2/mnm", "lattice_lengths_A": [4.4, 4.4, 2.875], "face": "(110)", "cells_in_the_ending": 1, "outer_planes_before_relaxing": "O, Ge₂O₂ at 1.2 Å, O at 2.4 Å", "hse06_gap_eV": 3.75, "spin_orbit_coupling_included": true, "bare_ionisation_energy_eV": 9.35, "bare_electron_affinity_eV": 5.6}, "film": {"formula": "NiGe", "space_group": "Pnma", "lattice_lengths_A": [5.315, 3.426, 5.777], "face": "(101)", "cells_in_the_ending": 1, "outer_planes_before_relaxing": "Ni₂Ge, Ge at 0.8 Å, Ge at 1.6 Å, Ni₂Ge at 2.4 Å", "bare_work_function_eV": 4.73}, "fit": "2 cells of NiGe(101) on 3 of GeO₂(110), with [010] along [1-11], in 53.7 Å² and 156 atoms; the film is strained by +1.1% and −1.3% in the plane and +0.2% along its normal", "values": {"electron_barrier_eV": 0.9, "hole_barrier_eV": 2.85, "work_of_separation_J_per_m2": 1.4, "shortest_distance_across_A": 1.92, "interface_dipole_eV": -1.77}, "standard_errors": {}, "definitions": {"electron_barrier_eV": "The substrate's conduction edge less the Fermi level.", "hole_barrier_eV": "The Fermi level less the substrate's valence edge.", "work_of_separation_J_per_m2": "The energy to part the interface into two relaxed slabs, with the film still strained.", "shortest_distance_across_A": "The shortest distance between an atom of the substrate and one of the film.", "interface_dipole_eV": "How far joining raises the film's levels against the substrate's, from where a common vacuum level puts them."}, "search": ["the learned potential PET-MAD, with D3's dispersion, relaxed 32 placings of 2 pairs of endings, and has a work of separation of 1.36 J/m² for this one", "GeO₂ ends, before relaxing and in one cell of its face, in O, Ge₂O₂ at 1.2 Å, O at 2.4 Å", "NiGe ends, before relaxing and in one cell of its face, in Ni₂Ge, Ge at 0.8 Å, Ge at 1.6 Å, Ni₂Ge at 2.4 Å"], "other_endings": ["in the same DFT with NiGe ending in Ge, Ni₂Ge at 0.8 Å, Ni₂Ge at 2.3 Å, which ranks 0.36 J/m² behind: electron barrier 0.22 eV, hole barrier 3.53 eV, dipole −0.84 eV and work of separation 0.91 J/m²"], "bonding": "shortest distance across 1.92 Å (Ge–O, the film's atom first); contacts within 1.17 times their covalent radii and 0.7 Å of both atoms' shortest: Ge–O 1.9 per nm² at 1.92 Å, Ni–O 3.7 per nm² at 1.95–1.96 Å, Ni–Ge 1.9 per nm² at 2.35 Å", "structure": {"cell_A": [[2.875, 6.222, 0.0], [-5.751, 6.222, 0.0], [0.0, 0.0, 43.2]], "symbols": "O Ge Ge O O O O Ge Ge O O O O Ge Ge O O O O Ge Ge O O O O Ge Ge O O O O Ge Ge O O O O Ge Ge O O O O Ge Ge O O O O Ge Ge O O O O Ge Ge O O O O Ge Ge O O O O Ge Ge O O O O Ge Ge O O O O Ge Ge O O O O Ge Ge O O O O Ge Ge O O O O Ge Ge O O O O Ge Ge O O O Ni Ni Ge Ge Ge Ge Ni Ni Ni Ni Ge Ge Ge Ge Ni Ni Ni Ni Ge Ge Ge Ge Ni Ni Ni Ni Ge Ge Ge Ge Ni Ni Ni Ni Ge Ge Ge Ge Ni Ni Ni Ni Ge Ge Ge Ge Ni Ni", "substrate_atoms": 108, "positions_from_the_learned_potential_A": [[-2.88, 6.22, 6.56], [-2.88, 9.33, 7.95], [-1.44, 6.22, 7.64], [-1.44, 8.18, 7.66], [-1.44, 10.48, 7.65], [-2.87, 6.22, 9.0], [-2.88, 9.33, 9.74], [-2.88, 6.22, 10.87], [-1.44, 9.33, 10.98], [-4.31, 5.0, 10.93], [-1.44, 7.44, 10.93], [-2.88, 9.33, 12.14], [-2.88, 6.22, 12.83], [-2.88, 9.33, 14.04], [-1.44, 6.22, 14.04], [-1.44, 8.12, 14.04], [-1.44, 10.54, 14.04], [-2.88, 6.22, 15.25], [-2.88, 9.33, 15.94], [-2.88, 6.22, 17.15], [-1.44, 9.33, 17.15], [-4.31, 5.01, 17.15], [-1.44, 7.43, 17.15], [-2.88, 9.33, 18.36], [-2.88, 6.22, 19.05], [-2.87, 9.34, 20.26], [-1.38, 6.22, 20.28], [-1.45, 8.13, 20.29], [-1.43, 10.55, 20.29], [-2.89, 6.22, 21.45], [-2.85, 9.35, 22.23], [-2.85, 6.22, 23.22], [-1.43, 9.31, 23.53], [-4.31, 5.06, 23.6], [-1.48, 7.4, 23.57], [-2.9, 9.32, 24.67], [2.87, 6.22, 6.56], [-0.0, 3.11, 7.95], [-4.32, 6.22, 7.64], [-4.31, 8.18, 7.66], [1.44, 4.26, 7.65], [-2.87, 12.44, 9.0], [-0.0, 3.11, 9.74], [-2.88, 12.44, 10.87], [-4.31, 9.33, 10.98], [1.44, 5.0, 10.93], [-4.31, 7.44, 10.93], [0.0, 3.11, 12.14], [0.0, 0.0, 12.83], [0.0, 3.11, 14.04], [-4.31, 6.22, 14.04], [-4.31, 8.12, 14.04], [1.44, 4.32, 14.04], [0.0, 0.0, 15.25], [0.0, 3.11, 15.94], [0.0, 0.0, 17.15], [1.44, 3.11, 17.15], [1.44, 5.01, 17.15], [-4.31, 7.43, 17.15], [0.0, 3.11, 18.36], [0.0, 0.0, 19.05], [-0.0, 3.12, 20.26], [-4.31, 6.22, 20.18], [-4.31, 8.12, 20.31], [1.45, 4.31, 20.29], [-5.74, 6.21, 21.45], [0.01, 3.11, 22.22], [2.85, 6.23, 23.23], [-4.28, 9.38, 23.41], [1.47, 5.05, 23.58], [-4.31, 7.4, 23.52], [0.03, 3.17, 24.64], [-0.0, 6.22, 6.56], [-0.0, 9.33, 7.95], [1.44, 6.22, 7.64], [-1.44, 1.96, 7.66], [-1.44, 4.26, 7.65], [0.0, 6.22, 9.0], [-0.0, 9.33, 9.74], [-0.0, 6.22, 10.87], [-1.44, 3.11, 10.98], [-1.44, 5.0, 10.93], [1.44, 7.44, 10.93], [-2.88, 3.11, 12.14], [0.0, 6.22, 12.83], [-2.88, 3.11, 14.04], [1.44, 6.22, 14.04], [-1.44, 1.9, 14.04], [-1.44, 4.32, 14.04], [0.0, 6.22, 15.25], [-2.88, 3.11, 15.94], [0.0, 6.22, 17.15], [-1.44, 3.11, 17.15], [-1.44, 5.01, 17.15], [1.44, 7.43, 17.15], [-2.88, 3.11, 18.36], [0.0, 6.22, 19.05], [-0.0, 9.32, 20.27], [1.38, 6.22, 20.29], [-1.43, 1.91, 20.3], [-1.45, 4.31, 20.3], [0.0, 6.22, 21.47], [-0.02, 9.34, 22.25], [-0.03, 6.24, 24.19], [-1.45, 3.11, 23.43], [-1.48, 5.04, 23.56], [1.49, 7.41, 23.61], [-2.81, 3.06, 24.7], [-4.3, 6.01, 36.5], [0.0, 6.01, 36.45], [2.2, 6.89, 36.64], [-2.18, 5.12, 36.0], [-3.37, 7.46, 35.01], [-0.52, 2.53, 34.36], [-5.52, 6.54, 34.22], [-1.24, 6.56, 34.2], [1.08, 7.44, 32.75], [-3.28, 7.46, 32.68], [-2.49, 5.24, 32.63], [-5.4, 6.53, 31.92], [-0.86, 2.68, 31.1], [-2.32, 7.08, 30.46], [-1.55, 4.85, 30.36], [-4.46, 8.0, 30.29], [-3.54, 5.82, 28.87], [-0.8, 2.69, 28.77], [0.04, 0.45, 28.77], [-1.43, 4.84, 28.01], [-2.47, 7.11, 27.0], [0.11, 2.34, 26.36], [-4.72, 6.46, 26.64], [-0.32, 6.23, 26.49], [-2.86, 9.12, 36.5], [-1.43, 2.9, 36.45], [0.76, 3.78, 36.64], [-0.74, 8.23, 36.0], [-1.93, 10.57, 35.01], [0.92, 5.64, 34.36], [-4.08, 9.65, 34.22], [-2.67, 3.45, 34.2], [-0.36, 4.33, 32.75], [-1.84, 10.58, 32.68], [-1.05, 8.35, 32.63], [-3.96, 9.64, 31.92], [0.57, 5.78, 31.11], [-0.89, 10.19, 30.4], [-0.1, 7.96, 30.37], [-3.03, 11.07, 30.29], [-2.14, 8.81, 28.83], [0.72, 5.74, 28.81], [1.48, 3.52, 28.64], [-0.01, 7.89, 28.06], [-1.3, 10.42, 27.21], [1.81, 5.41, 26.55], [-3.32, 9.27, 26.54], [-2.14, 3.17, 26.53]], "relaxed_positions_A": [[-2.88, 6.22, 6.56], [-2.88, 9.33, 7.95], [-1.44, 6.22, 7.64], [-1.44, 8.18, 7.66], [-1.44, 10.48, 7.65], [-2.87, 6.22, 9.0], [-2.88, 9.33, 9.74], [-2.88, 6.22, 10.87], [-1.44, 9.33, 10.98], [-4.31, 5.0, 10.93], [-1.44, 7.44, 10.93], [-2.88, 9.33, 12.14], [-2.88, 6.22, 12.83], [-2.88, 9.33, 14.04], [-1.44, 6.22, 14.04], [-1.44, 8.12, 14.04], [-1.44, 10.54, 14.04], [-2.88, 6.22, 15.25], [-2.88, 9.33, 15.94], [-2.88, 6.22, 17.15], [-1.44, 9.33, 17.15], [-4.31, 5.01, 17.15], [-1.44, 7.43, 17.15], [-2.88, 9.33, 18.36], [-2.88, 6.22, 19.05], [-2.87, 9.34, 20.28], [-1.38, 6.22, 20.29], [-1.45, 8.13, 20.28], [-1.43, 10.55, 20.27], [-2.89, 6.22, 21.44], [-2.85, 9.35, 22.21], [-2.85, 6.22, 23.23], [-1.43, 9.31, 23.53], [-4.31, 5.06, 23.56], [-1.48, 7.41, 23.55], [-2.9, 9.31, 24.65], [2.87, 6.22, 6.56], [-0.0, 3.11, 7.95], [-4.32, 6.22, 7.64], [-4.31, 8.18, 7.66], [1.44, 4.26, 7.65], [-2.87, 12.44, 9.0], [-0.0, 3.11, 9.74], [-2.88, 12.44, 10.87], [-4.31, 9.33, 10.98], [1.44, 5.0, 10.93], [-4.31, 7.44, 10.93], [0.0, 3.11, 12.14], [0.0, 0.0, 12.83], [0.0, 3.11, 14.04], [-4.31, 6.22, 14.04], [-4.31, 8.12, 14.04], [1.44, 4.32, 14.04], [0.0, 0.0, 15.25], [0.0, 3.11, 15.94], [0.0, 0.0, 17.15], [1.44, 3.11, 17.15], [1.44, 5.01, 17.15], [-4.31, 7.43, 17.15], [0.0, 3.11, 18.36], [0.0, 0.0, 19.05], [0.0, 3.12, 20.28], [-4.31, 6.22, 20.19], [-4.31, 8.12, 20.28], [1.45, 4.31, 20.26], [-5.74, 6.21, 21.46], [0.0, 3.1, 22.2], [2.85, 6.23, 23.24], [-4.28, 9.37, 23.41], [1.47, 5.05, 23.56], [-4.31, 7.39, 23.49], [0.03, 3.15, 24.61], [-0.0, 6.22, 6.56], [-0.0, 9.33, 7.95], [1.44, 6.22, 7.64], [-1.44, 1.96, 7.66], [-1.44, 4.26, 7.65], [0.0, 6.22, 9.0], [-0.0, 9.33, 9.74], [-0.0, 6.22, 10.87], [-1.44, 3.11, 10.98], [-1.44, 5.0, 10.93], [1.44, 7.44, 10.93], [-2.88, 3.11, 12.14], [0.0, 6.22, 12.83], [-2.88, 3.11, 14.04], [1.44, 6.22, 14.04], [-1.44, 1.9, 14.04], [-1.44, 4.32, 14.04], [0.0, 6.22, 15.25], [-2.88, 3.11, 15.94], [0.0, 6.22, 17.15], [-1.44, 3.11, 17.15], [-1.44, 5.01, 17.15], [1.44, 7.43, 17.15], [-2.88, 3.11, 18.36], [0.0, 6.22, 19.05], [0.0, 9.32, 20.29], [1.39, 6.22, 20.3], [-1.42, 1.91, 20.29], [-1.45, 4.31, 20.29], [0.0, 6.23, 21.47], [-0.01, 9.36, 22.23], [-0.03, 6.24, 24.17], [-1.45, 3.12, 23.42], [-1.48, 5.04, 23.55], [1.48, 7.42, 23.58], [-2.82, 3.06, 24.67], [-4.37, 6.0, 36.51], [-0.06, 6.01, 36.46], [2.13, 6.89, 36.66], [-2.25, 5.12, 36.02], [-3.44, 7.46, 35.03], [-0.59, 2.53, 34.38], [-5.58, 6.53, 34.24], [-1.3, 6.56, 34.22], [1.01, 7.44, 32.77], [-3.35, 7.46, 32.7], [-2.56, 5.23, 32.65], [-5.47, 6.52, 31.94], [-0.92, 2.68, 31.13], [-2.38, 7.08, 30.5], [-1.61, 4.84, 30.36], [-4.52, 8.0, 30.31], [-3.64, 5.85, 28.89], [-0.88, 2.69, 28.82], [-0.07, 0.47, 28.78], [-1.55, 4.84, 28.0], [-2.6, 7.11, 27.0], [0.05, 2.34, 26.35], [-4.84, 6.42, 26.66], [-0.43, 6.23, 26.49], [-2.93, 9.11, 36.51], [-1.5, 2.9, 36.46], [0.69, 3.78, 36.66], [-0.81, 8.23, 36.02], [-2.0, 10.57, 35.03], [0.85, 5.64, 34.38], [-4.15, 9.64, 34.24], [-2.74, 3.45, 34.22], [-0.42, 4.33, 32.77], [-1.91, 10.57, 32.7], [-1.12, 8.34, 32.65], [-4.03, 9.64, 31.94], [0.5, 5.78, 31.14], [-0.96, 10.19, 30.41], [-0.16, 7.97, 30.37], [-3.1, 11.07, 30.3], [-2.25, 8.8, 28.84], [0.61, 5.74, 28.84], [1.38, 3.51, 28.64], [-0.12, 7.91, 28.06], [-1.35, 10.41, 27.25], [1.68, 5.41, 26.59], [-3.38, 9.33, 26.55], [-2.19, 3.15, 26.52]], "largest_force_eV_per_A": 0.247}, "run_times": ["structure search with the learned potential PET-MAD and D3 (156 atoms): 442 s on 16 vCPUs (AMD EPYC).", "r²SCAN+rVV10 potentials and edges of a bulk crystal in our DFT code (6 atoms): 4 s on 16 vCPUs (AMD EPYC).", "HSE06 band edges of a bulk crystal in our DFT code (6 atoms): 5 s on 16 vCPUs (AMD EPYC).", "r²SCAN+rVV10 relaxation of a slab in our DFT code, 5 runs (48 to 156 atoms): 63 to 1,441 s each on 16 vCPUs (AMD EPYC).", "r²SCAN+rVV10 single point of a slab in our DFT code, 4 runs (48 to 156 atoms): 53 to 280 s each on 16 vCPUs (AMD EPYC, Intel Xeon).", "r²SCAN+rVV10 single point of a slab in our DFT code (156 atoms): 157 s on 60 vCPUs (AMD EPYC)."]}